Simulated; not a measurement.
{"property": "cleavage with guests", "host": "Si", "host_structure": "diamond-cubic", "plane": "(1 1 0)", "guest": "N between sites", "coverage": "1.19 per nm², which is 1 in 4 of the plane's own cells", "series": ["The cleavage of diamond-cubic Si on (1 1 0), with guests between sites, 1 in 4 cells", "The cleavage of diamond-cubic Si on (1 1 0), with N between sites"], "definition": "The guests lie in an ordered sheet at the cut. The work of separation is the energy to part the crystal at a cut, per unit area, and so is the sum of the two new faces' energies. The rigid one moves the two sides apart with no atom relaxed, and the traction is its slope with the opening. The relaxed work's change for each guest is the guest's energy on the new face less that in the crystal, which is the segregation energy in Rice and Wang's theory of embrittlement. A negative one weakens the crystal. The number of guests is fixed, as in a fast fracture, and every cell is neutral. The relaxed work takes them from their lowest form in the crystal to their lowest on a face, and the rigid one parts the crystal as it has relaxed around them. The rigid values are those of one cut. The cut one layer further along, or one that leaves the guests on the other half, can be weaker. Other defects of the same atoms in the crystal, such as a guest on a host atom's site, with that atom pushed out, weren't searched, and may be lower. The z axis is the plane's normal, so a slab's upper face is (1 1 0).", "method": "r²SCAN in VASP 6.6.1 (a patched build), on 72 sites that are 17.3 Å thick, in a cell of 9.42 × 9.42 Å at 71°, with about 12.5 Å of vacuum once they're apart. The learned potential PET-MAD ranked the plane's cuts, of which r²SCAN's lowest was taken, and searched the clean faces for a reconstruction in this cell. It then relaxed the guest from a grid over the faces and from just under them, and from the crystal's empty spheres and bonds near the cut, in 349 relaxations. r²SCAN relaxed the lowest forms, and every value and structure here is DFT's. In the crystal the plane's lattice and the cell's lean were held, and its height relaxed on the coarser mesh, so the traction at no opening isn't quite zero. Moments were tried with the guest in the crystal and on a face. Proposed forms in which a layer peels off, or a whole dense plane of a clean face slides onto other sites, were left out, since in a metastable crystal they begin another phase. The slab's middle, with 24 of its atoms, was held as in the crystal. The rest was relaxed on 8 k-points, and the energy is on 15 k-points, with Gaussian smearing of 0.1 eV and, where its faces differ, a dipole correction. A relaxation had that only if the slab has a gap and its two vacuum levels differ by over 1 eV. The closed cell has the same points in the plane, and its cut was opened by lengthening its third vector, with fewer points along that as it opens. All values are from plane waves to 600 eV and the PAW datasets Si and N_GW_new. Stresses were corrected for the basis's Pulay stress. Moments, parallel on each face, were tried on the atoms that lose bonds, in the rigid cut and in any low slab with a gap under 0.6 eV. A magnetic state is given if it's over 4 meV lower, so where moments are just setting in, a traction can be too high by a few per cent of the peak. PBEsol and r²SCAN+rVV10 repeated the key energies, and the traction at r²SCAN's peak, as single points on its structures, strained to their own lattices, but for r²SCAN+rVV10, which is on r²SCAN's. HSE06 repeated the relaxed work on the unstrained structures and 3 k-points, with r²SCAN's change to the finer mesh added. The other functionals had the starting moments of r²SCAN's magnetic states, and tried no others. Bader's charges are from critic2. Its grid moves them by up to 0.03 e among the perfect crystal's like atoms, whose mean is given. In Si's buckled faces they make the raised atoms positive, though those are usually held to take the electrons, so they aren't a measure of how the dangling bonds are filled. Neighbours are listed out to 2.87 Å, or to 1.22 times the nearest one's distance if that is more, and gaps are those on the k-mesh. There is no spin–orbit coupling, zero-point motion or temperature.", "known_errors": "Values of this sort haven't been checked against measurements. In a few tests, a finer k-mesh, a thicker slab or single points in a second code, our DFT code, moved a guest's change in the relaxed work by about 0.01 eV, or under 1% of its cell's work. A harder search of 9 random cases moved none by over 0.01 eV. Those forms are included, but a face, or a guest on a site, may have a lower one too. The changes in the rigid work and the traction depend far more on the guest's form, and on how it lies to the cut: with N in AlN, two equally low forms give the first as 0.0 and −1.0 eV. ", "doubts": ["Some of these results are doubtful; see the notes after them."], "change_in_the_relaxed_work_eV_per_guest": {"r2SCAN": -2.27, "PBEsol": -2.17, "r2SCAN+rVV10": -2.25, "HSE06": -2.48}, "agreement_on_that_change": "The methods agree on the sign. They span 0.31 eV, or 14% of their mean size.", "change_in_the_relaxed_work_percent": {"r2SCAN": -12.5, "PBEsol": -12.9, "r2SCAN+rVV10": -11.5, "HSE06": -13.6}, "relaxed_work_of_separation_J_per_m2": {"with_guests": {"r2SCAN": 3.03, "PBEsol": 2.8, "r2SCAN+rVV10": 3.3, "HSE06": 3.02}, "clean": {"r2SCAN": 3.47, "PBEsol": 3.22, "r2SCAN+rVV10": 3.73, "HSE06": 3.5}}, "peak_traction_GPa": {"clean": {"r2SCAN": 25.6, "PBEsol": 24.4, "r2SCAN+rVV10": 26.0}}, "cut": {"bonds_broken_in_the_cell": "8 Si–Si of 2.36 Å", "outermost_atoms": "8 Si on both faces", "gap_between_its_atomic_planes_ang": 1.92}, "perfect_crystal_r2SCAN": {"space_group": "Fd-3m (227)", "conventional_cell_to_which_the_indices_refer": {"a_ang": 5.44}, "gap_eV": 0.8, "atoms": [{"element": "Si", "neighbours_ang": "4 Si at 2.356", "bader_charge_e": 0.0}]}, "guest_in_the_crystal_r2SCAN": {"distance_from_the_cut's_middle_ang": 0.23, "neighbours_ang": "1 Si at 1.726, 1 Si at 1.763, 1 Si at 1.775", "bader_charge_e": -2.34, "moment_muB": 0.02, "expansion_along_the_normal_ang": 0.05, "gap_eV": 0.36, "starts_on_the_coarser_mesh": [{"start": "one of the search's", "energy_eV": 0.15, "distance_from_the_cut's_middle_ang": 0.23, "neighbours_ang": "1 Si at 1.725, 1 Si at 1.763, 1 Si at 1.775"}, {"start": "one of the search's", "energy_eV": 0.5, "distance_from_the_cut's_middle_ang": 0.04, "neighbours_ang": "2 Si at 1.643, 1 Si at 2.835, 1 Si at 2.862"}, {"start": "one of the search's", "energy_eV": 0.47, "distance_from_the_cut's_middle_ang": 0.29, "neighbours_ang": "2 Si at 1.641, 1 Si at 2.841"}, {"start": "a trial of moments on every atom", "ended": "as the one given"}, {"start": "a trial of moments on every atom", "energy_eV": 0.42, "distance_from_the_cut's_middle_ang": 0.2, "neighbours_ang": "2 Si at 1.650", "moment_muB": 0.31}, {"start": "a trial of moments on every atom", "energy_eV": 0.42, "distance_from_the_cut's_middle_ang": 0.25, "neighbours_ang": "1 Si at 1.644, 1 Si at 1.655", "moment_muB": 0.3}, {"start": "a shake of the best", "energy_eV": 0.0}], "structure": {"cell_ang": [[7.693, -5.44, 0.0], [7.693, 5.44, 0.0], [-1.923, -2.72, 17.362]], "atoms_ang": ["Si 3.901 5.414 0.948", "Si 1.815 1.356 0.915", "Si 5.799 8.192 2.855", "Si 3.890 4.057 2.875", "Si 7.765 10.906 4.811", "Si 5.793 6.827 4.791", "Si 9.639 13.613 6.722", "Si 7.725 9.534 6.732", "Si 11.536 16.321 8.643", "Si 9.609 12.243 8.643", "Si 13.429 19.036 10.626", "Si 11.506 14.951 10.560", "Si 15.315 21.727 12.544", "Si 13.396 17.670 12.547", "Si 17.231 24.489 14.429", "Si 15.275 20.347 14.473", "Si 19.141 27.198 16.380", "Si 17.169 23.148 16.348", "Si 7.633 5.380 0.955", "Si 6.365 1.588 1.230", "Si 9.673 8.102 2.891", "Si 7.781 4.156 2.955", "Si 11.574 10.882 4.798", "Si 9.690 6.816 4.846", "Si 13.486 13.610 6.728", "Si 11.565 9.540 6.744", "Si 15.380 16.319 8.666", "Si 13.462 12.245 8.658", "Si 17.275 19.030 10.571", "Si 15.348 14.949 10.583", "Si 19.167 21.756 12.475", "Si 17.241 17.644 12.475", "Si 21.044 24.380 14.537", "Si 19.124 20.351 14.348", "Si 22.946 27.211 16.367", "Si 20.931 22.909 16.486", "Si 11.482 5.588 0.675", "Si 9.712 1.347 0.967", "Si 13.573 8.253 3.096", "Si 11.659 4.250 2.732", "Si 15.446 10.946 4.856", "Si 13.519 6.799 4.911", "Si 17.344 13.620 6.757", "Si 15.410 9.541 6.751", "Si 19.229 16.328 8.670", "Si 17.308 12.244 8.670", "Si 21.122 19.029 10.590", "Si 19.200 14.954 10.594", "Si 23.005 21.743 12.505", "Si 21.097 17.662 12.518", "Si 24.899 24.429 14.387", "Si 22.994 20.386 14.426", "Si 26.573 27.010 16.317", "Si 24.870 23.063 16.302", "Si 15.575 5.340 1.023", "Si 13.471 1.364 0.944", "Si 17.416 8.253 2.832", "Si 15.468 4.027 2.939", "Si 19.293 10.891 4.783", "Si 17.382 6.857 4.767", "Si 21.182 13.617 6.802", "Si 19.259 9.527 6.709", "Si 23.078 16.324 8.682", "Si 21.152 12.241 8.705", "Si 24.966 19.032 10.599", "Si 23.048 14.955 10.602", "Si 26.872 21.738 12.526", "Si 24.933 17.664 12.521", "Si 28.764 24.475 14.435", "Si 26.870 20.380 14.460", "Si 30.654 27.129 16.382", "Si 28.742 23.147 16.378", "N 12.690 6.783 0.207"]}}, "guest_on_a_face_r2SCAN": {"face": "upper", "height_over_the_host's_outermost_atom_ang": -1.41, "neighbours_ang": "1 Si at 1.745, 1 Si at 1.771, 1 Si at 1.782", "bader_charge_e": -2.27, "moment_muB": 0.01, "slab_gap_eV": 0.0, "work_function_eV": {"upper_face": 4.82, "lower_face": 5.19}, "moment_muB_per_cell": 1.0, "starts_on_the_coarser_mesh": [{"start": "one of the search's", "energy_eV": 0.07, "face": "upper", "height_over_the_host's_outermost_atom_ang": -1.43, "neighbours_ang": "1 Si at 1.746, 1 Si at 1.773, 1 Si at 1.783"}, {"start": "one of the search's", "energy_eV": 0.13, "face": "upper", "height_over_the_host's_outermost_atom_ang": -1.46, "neighbours_ang": "1 Si at 1.727, 2 Si at 1.778"}, {"start": "one of the search's", "energy_eV": 0.32, "face": "upper", "height_over_the_host's_outermost_atom_ang": -1.47, "neighbours_ang": "1 Si at 1.744, 2 Si at 1.779"}, {"start": "one of the search's", "energy_eV": 0.31, "face": "upper", "height_over_the_host's_outermost_atom_ang": -1.22, "neighbours_ang": "1 Si at 1.705, 1 Si at 1.748, 1 Si at 1.850"}, {"start": "one of the search's", "energy_eV": 0.48, "face": "upper", "height_over_the_host's_outermost_atom_ang": -2.09, "neighbours_ang": "1 Si at 1.783, 2 Si at 1.886, 1 Si at 2.141"}, {"start": "one of the search's", "energy_eV": 0.56, "face": "upper", "height_over_the_host's_outermost_atom_ang": -1.04, "neighbours_ang": "1 Si at 1.712, 1 Si at 1.763, 1 Si at 1.812"}, {"start": "one of the search's", "energy_eV": 0.36, "face": "upper", "height_over_the_host's_outermost_atom_ang": -1.1, "neighbours_ang": "1 Si at 1.707, 1 Si at 1.758, 1 Si at 1.821"}, {"start": "one of the search's", "energy_eV": 0.3, "face": "upper", "height_over_the_host's_outermost_atom_ang": -1.22, "neighbours_ang": "1 Si at 1.707, 1 Si at 1.749, 1 Si at 1.848"}, {"start": "a trial of moments", "ended": "as the one given"}, {"start": "a trial of moments on every atom", "energy_eV": 0.0}, {"start": "a trial of moments", "energy_eV": 0.08, "face": "upper", "height_over_the_host's_outermost_atom_ang": -1.48, "neighbours_ang": "1 Si at 1.729, 2 Si at 1.779", "moment_muB": 0.01}, {"start": "a trial of moments on every atom", "energy_eV": 0.08, "face": "upper", "height_over_the_host's_outermost_atom_ang": -1.48, "neighbours_ang": "1 Si at 1.729, 2 Si at 1.779", "moment_muB": 0.01}, {"start": "a trial of moments", "energy_eV": 0.26, "face": "upper", "height_over_the_host's_outermost_atom_ang": -1.45, "neighbours_ang": "1 Si at 1.745, 2 Si at 1.779", "moment_muB": 0.0}, {"start": "a trial of moments on every atom", "energy_eV": 0.26, "face": "upper", "height_over_the_host's_outermost_atom_ang": -1.45, "neighbours_ang": "1 Si at 1.745, 2 Si at 1.779", "moment_muB": 0.0}, {"start": "a trial of moments", "energy_eV": 0.22, "face": "upper", "height_over_the_host's_outermost_atom_ang": -1.21, "neighbours_ang": "1 Si at 1.708, 1 Si at 1.749, 1 Si at 1.846", "moment_muB": 0.0}, {"start": "a trial of moments on every atom", "energy_eV": 0.22, "face": "upper", "height_over_the_host's_outermost_atom_ang": -1.21, "neighbours_ang": "1 Si at 1.708, 1 Si at 1.749, 1 Si at 1.846", "moment_muB": 0.0}, {"start": "a trial of moments", "energy_eV": 0.34, "face": "upper", "height_over_the_host's_outermost_atom_ang": -2.1, "neighbours_ang": "1 Si at 1.788, 2 Si at 1.886, 1 Si at 2.143", "moment_muB": 0.0}, {"start": "a trial of moments", "energy_eV": 0.34, "face": "upper", "height_over_the_host's_outermost_atom_ang": -1.03, "neighbours_ang": "1 Si at 1.709, 1 Si at 1.759, 1 Si at 1.841", "moment_muB": 0.03}, {"start": "a trial of moments on every atom", "energy_eV": 0.34, "face": "upper", "height_over_the_host's_outermost_atom_ang": -1.03, "neighbours_ang": "1 Si at 1.708, 1 Si at 1.759, 1 Si at 1.841", "moment_muB": 0.03}, {"start": "a trial of moments", "energy_eV": 0.3, "face": "upper", "height_over_the_host's_outermost_atom_ang": -1.12, "neighbours_ang": "1 Si at 1.704, 1 Si at 1.755, 1 Si at 1.827", "moment_muB": 0.01}, {"start": "a trial of moments", "energy_eV": 0.2, "face": "upper", "height_over_the_host's_outermost_atom_ang": -1.21, "neighbours_ang": "1 Si at 1.708, 1 Si at 1.748, 1 Si at 1.846", "moment_muB": 0.0}, {"start": "a trial of moments on every atom", "energy_eV": 0.2, "face": "upper", "height_over_the_host's_outermost_atom_ang": -1.21, "neighbours_ang": "1 Si at 1.708, 1 Si at 1.748, 1 Si at 1.846", "moment_muB": 0.0}, {"start": "a shake of the best", "energy_eV": 0.0}], "structure": {"cell_ang": [[7.693, -5.44, 0.0], [7.693, 5.44, 0.0], [0.0, 0.0, 27.9]], "atoms_ang": ["Si 3.846 5.842 6.766", "Si 1.923 1.512 6.058", "Si 5.769 8.134 8.122", "Si 3.846 4.035 8.194", "Si 7.693 10.891 10.100", "Si 5.771 6.815 10.082", "Si 9.617 13.600 12.020", "Si 7.693 9.520 12.020", "Si 11.540 16.320 13.943", "Si 9.617 12.240 13.943", "Si 13.463 19.040 15.867", "Si 11.540 14.960 15.867", "Si 15.368 21.753 17.737", "Si 13.504 17.734 17.791", "Si 16.726 24.244 19.682", "Si 15.546 20.512 19.715", "Si 19.767 27.618 21.257", "Si 18.192 22.921 21.386", "Si 7.695 5.842 6.765", "Si 5.769 1.511 6.064", "Si 9.617 8.132 8.121", "Si 7.694 4.034 8.190", "Si 11.540 10.895 10.104", "Si 9.617 6.816 10.081", "Si 13.463 13.600 12.020", "Si 11.540 9.520 12.020", "Si 15.387 16.320 13.943", "Si 13.463 12.240 13.943", "Si 17.310 19.040 15.867", "Si 15.387 14.960 15.867", "Si 19.255 21.805 17.820", "Si 17.374 17.661 17.813", "Si 21.460 24.403 19.815", "Si 19.259 20.507 19.792", "Si 23.562 27.908 21.049", "Si 21.715 22.500 21.217", "Si 11.538 5.842 6.763", "Si 9.616 1.510 6.061", "Si 13.463 8.134 8.124", "Si 11.540 4.036 8.190", "Si 15.388 10.891 10.100", "Si 13.463 6.813 10.083", "Si 17.310 13.600 12.020", "Si 15.387 9.520 12.020", "Si 19.233 16.320 13.943", "Si 17.310 12.240 13.943", "Si 21.157 19.040 15.867", "Si 19.233 14.960 15.867", "Si 23.094 21.814 17.754", "Si 21.121 17.659 17.833", "Si 25.094 24.561 19.682", "Si 22.911 20.612 19.745", "Si 27.469 26.813 21.991", "Si 25.266 22.892 21.287", "Si 15.386 5.842 6.765", "Si 13.463 1.509 6.063", "Si 17.311 8.133 8.122", "Si 15.387 4.034 8.189", "Si 19.232 10.892 10.101", "Si 17.309 6.815 10.082", "Si 21.157 13.600 12.020", "Si 19.233 9.520 12.020", "Si 23.080 16.320 13.943", "Si 21.157 12.240 13.943", "Si 25.003 19.040 15.867", "Si 23.080 14.960 15.867", "Si 26.931 21.599 17.951", "Si 24.965 17.672 17.715", "Si 28.799 24.508 19.744", "Si 27.181 20.176 20.067", "Si 31.284 26.856 22.003", "Si 29.240 23.510 21.885", "N 2.854 2.715 20.594"]}}, "clean_slab_r2SCAN": {"slab_gap_eV": 0.0, "work_function_eV": 5.16, "largest_move_from_the_crystal's_sites_ang": 0.65}, "rigid_opening_clean_r2SCAN": {"columns": ["opening_ang", "energy_J_per_m2", "traction_GPa", "gap_eV", "largest_moment_muB"], "rows": ["0 | 0.0 | 0.0 | 0.82 | –", "0.25 | 0.24 | 17.1 | 0.75 | –", "0.45 | 0.652 | 23.3 | 0.69 | –", "0.65 | 1.145 | 25.5 | 0.56 | –", "0.73 | 1.349 | 25.6 | 0.49 | –", "0.9 | 1.781 | 24.9 | 0.33 | –", "1.4 | 2.888 | 18.2 | 0.0 | –", "2.2 | 3.687 | 3.78 | 0.0 | 0.22", "apart | 3.897 | – | 0.0 | 0.24"]}, "notes_on_the_results": {"doubts": ["From either of two starts, a single point for PBEsol's value kept under half the moments of the state that it repeats, so it may be another magnetic state's.", "Even in the plane's own cell, the clean faces are a reconstruction that the search found, and which may need heat to form. Relaxed as they were cut, their work without spin is 0.48 J/m², or 14%, higher."]}, "run_times": ["r²SCAN relaxation of the crystal, in VASP (2 atoms): 70 s on 16 vCPUs (AMD EPYC).", "a search of cuts and their faces on the learned potential PET-MAD (18 atoms): 143 s on 16 vCPUs (AMD EPYC).", "r²SCAN relaxation of a slab, in VASP, 5 runs (18 atoms): 168 to 2,052 s each on 16 vCPUs (AMD EPYC).", "r²SCAN trial of moments, in VASP (18 atoms): 282 s on 16 vCPUs (AMD EPYC).", "r²SCAN relaxation of a slab, from a shake, in VASP (18 atoms): 363 s on 16 vCPUs (AMD EPYC).", "a search of faces in a wider cell on the learned potential PET-MAD (72 atoms): 863 s on 16 vCPUs (AMD EPYC).", "r²SCAN relaxation of a slab, in VASP, 24 runs (72 to 73 atoms): 643 to 7,621 s each on 32 vCPUs (AMD EPYC, Intel Xeon).", "r²SCAN trial of moments, in VASP, 4 runs (72 to 73 atoms): 2,137 to 3,352 s each on 32 vCPUs (AMD EPYC).", "r²SCAN relaxation of a slab, from a shake, in VASP, 2 runs (72 to 73 atoms): 2,056 to 4,178 s each on 32 vCPUs (AMD EPYC, Intel Xeon).", "a search of a guest's sites on the learned potential PET-MAD (72 atoms): 708 s on 16 vCPUs (AMD EPYC).", "r²SCAN single point of the closed cell, in VASP, 5 runs (72 to 73 atoms): 142 to 2,371 s each on 32 vCPUs (AMD EPYC, Intel Xeon).", "r²SCAN single point of a slab, in VASP, 7 runs (72 to 73 atoms): 518 to 7,944 s each on 32 vCPUs (AMD EPYC, Intel Xeon).", "r²SCAN single point of a partly opened cut, in VASP, 16 runs (72 to 73 atoms): 776 to 14,790 s each on 32 vCPUs (AMD EPYC, Intel Xeon).", "PBEsol relaxation of the crystal, in VASP (2 atoms): 32 s on 16 vCPUs (AMD EPYC).", "PBEsol single point of the closed cell, in VASP, 3 runs (72 to 73 atoms): 592 to 1,617 s each on 32 vCPUs (AMD EPYC, Intel Xeon).", "PBEsol single point of a slab, in VASP, 7 runs (72 to 73 atoms): 436 to 6,515 s each on 32 vCPUs (AMD EPYC, Intel Xeon).", "PBEsol single point of a partly opened cut, in VASP, 3 runs (72 to 73 atoms): 519 to 2,708 s each on 32 vCPUs (AMD EPYC, Intel Xeon).", "r²SCAN+rVV10 single point of the closed cell, in VASP, 2 runs (72 to 73 atoms): 490 to 2,267 s each on 32 vCPUs (AMD EPYC).", "r²SCAN+rVV10 single point of a slab, in VASP, 4 runs (72 to 73 atoms): 1,702 to 6,799 s each on 32 vCPUs (AMD EPYC, Intel Xeon).", "r²SCAN+rVV10 single point of a partly opened cut, in VASP, 2 runs (72 to 73 atoms): 1,199 to 3,898 s each on 32 vCPUs (AMD EPYC, Intel Xeon).", "HSE06 single point of the closed cell, in VASP, 2 runs (72 to 73 atoms): 1,083 to 2,149 s each on 32 vCPUs (AMD EPYC).", "HSE06 single point of a slab, in VASP, 2 runs (72 to 73 atoms): 1,965 to 3,432 s each on 32 vCPUs (AMD EPYC, Intel Xeon).", "a search of a guest's sites under the faces on the learned potential PET-MAD, 2 runs (72 atoms): 73 to 89 s each on 16 vCPUs (AMD EPYC).", "a search of a guest's sites in the crystal on the learned potential PET-MAD (72 atoms): 258 s on 16 vCPUs (AMD EPYC).", "r²SCAN relaxation of the crystal with its guest, in VASP, 6 runs (73 atoms): 2,098 to 6,724 s each on 32 vCPUs (AMD EPYC, Intel Xeon).", "r²SCAN relaxation of the crystal with its guest, from a shake, in VASP (73 atoms): 2,503 s on 32 vCPUs (Intel Xeon)."]}